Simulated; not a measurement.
{"formula": "Fr2S2O6", "space_group": "P6_3mc", "property": "orbital make-up of the electronic states", "method": {"name": "r²SCAN, with Löwdin's projections of the states", "program": "our DFT code", "known_error": "In our tests on 61 crystals, our DFT code and VASP agreed within 0.05 eV on a centre and 1 point on a share nine times in ten, but another choice of orbitals often changes a share by 10 to 60% of itself, and typically moves a centre by 0.1 eV, or by 0.3 for an early metal's d and 0.7 for a metal's p."}, "notes": ["Our DFT code projects the states on free atoms' orbitals, made orthogonal by Löwdin's method, and our own script averages over energy, so counts and shares are approximate.", "A shell's centre is the mean energy of the middle 80% of its filled states, over all its element's atoms, and its marks are the means around their 10% and 90% points. Its count includes its share of the bonds, so a formally empty shell has one too.", "Energies are from the valence-band top, and states are counted down to −12 eV. A shell may have gaps between its marks, so its centre is a mean and needn't be a level. Weight in a distant band can pull a mark far out, and the centre too.", "The shares of the highest filled and the lowest empty state are means over any states that are degenerate with them. Those within 0.3 eV can differ, since a flatter band nearby can outweigh that state.", "The values leave out spin–orbit coupling.", "The remaining notes are on the crystal's structure and ground state.", "Nearly all the compounds of Fr from which the hull is built are copies of like elements' compounds, so a missing competing phase is likelier than usual.", "The gap in r²SCAN is typically 20 to 30% too narrow, by our tests."], "caution": "Some of these results are doubtful; see the notes after them.", "structure": {"cell": {"a": 6.5, "c": 11.723}, "sites": [["Fr", "2a", 0, 0, 0], ["Fr", "2b", "1/3", "2/3", 0.2402], ["S", "2b", "1/3", "2/3", 0.7231], ["S", "2b", "1/3", "2/3", 0.907], ["O", "6c", 0.2074, 0.7926, 0.6933], ["O", "6c", 0.4589, 0.5411, 0.9393]], "relaxed_in": "r²SCAN", "starting_structure": "a guess, made by putting other elements into another crystal's structure, with its cell estimated from like compounds, by learned potentials and a fit to DFT's volumes"}, "values": {"filled_shells": {"S 3p": {"electrons_per_atom": 1.8, "centre_eV": -6.25, "lower_mark_eV": -10.7, "upper_mark_eV": -3.0}, "O 2p": {"electrons_per_atom": 4.9, "centre_eV": -2.63, "lower_mark_eV": -6.2, "upper_mark_eV": -0.3}}, "shares_within_0.3_eV_of_the_valence_band_top_percent": {"O 2p": 84, "S 3p": 4, "the rest": 12}, "shares_within_0.3_eV_of_the_conduction_band_bottom_percent": {"O 2p": 7, "S 3p": 6, "the rest": 87}, "shares_of_the_highest_filled_state_percent": {"O 2p": 77, "S 3p": 7, "the rest": 16}, "shares_of_the_lowest_empty_state_percent": {"O 2p": 5, "S 3p": 5, "the rest": 89}}, "ground_state": {"method": "r²SCAN", "program": "our DFT code", "energy_above_hull_meV_per_atom": 16, "magnetic_order": "none"}, "notes_on_the_results": {"notes": ["What a shell has below the lowest energy that is counted, as in the 2s bands of N, O and F, is left out, so its count can be short. That limit may run through a band here, so the marks and centres of S 3p may depend on it.", "The rest of the states lies in shells that aren't named, such as most elements' outer s, or in no orbital, as between the atoms. At the conduction-band bottom it is so large that the named shells are a poor description. Most metals' empty p shells aren't projected on, so their neighbours' counts and shares take in part of that weight."]}, "run_times": {"this_property": ["Our DFT code, r²SCAN single point with density of states (20 atoms, 75 k-points, 500-point k-mesh for the density of states): 55 s on 16 vCPUs (Intel Xeon)."]}}